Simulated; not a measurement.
{"formula": "SeS", "space_group": "P1", "property": "band gap", "method": {"name": "HSE06, without phonons or spin–orbit coupling, but for the values that name the coupling", "program": "dft", "known_error": "In our tests on 150 semiconductors to which it gave 1 to 4 eV, HSE06 missed the measured gap by 0.3 eV on average, and was up to about 1 eV too narrow in ionic ones."}, "notes": ["HSE06's band edges were sought on its k-mesh, at points where the ground state's bands lie at or near their edges, and where its own levels pointed to a narrower gap. So a place that symmetry doesn't fix is usually taken from those bands, and is only rough.", "Coordinates of k are in the reciprocal axes of the conventional cell."], "values": {"band_gap_eV": 2.22, "gap_type": "indirect", "valence_top_at": "zone-boundary point k = (0.5, −0.5, 0)", "conduction_bottom_at": "Γ", "least_direct_gap_eV": 2.47, "least_direct_gap_at": "near k = (−0.38, 0.62, 0.01)", "band_gap_with_spin_orbit_eV": 2.19}, "structure": {"cell": {"a": 4.273, "b": 4.34, "c": 9.434, "alpha": 89.98, "beta": 90.27, "gamma": 118.15}, "sites": [["Se", "1a", 0, 0, 0], ["Se", "1a", 0.0042, 0.0058, 0.5108], ["Se", "1a", 0.7728, 0.2282, 0.1783], ["S", "1a", 0.5772, 0.8123, 0.8314], ["S", "1a", 0.5829, 0.811, 0.3437], ["S", "1a", 0.7697, 0.1977, 0.6795]], "relaxed_in": "r²SCAN+rVV10", "starting_structure": "a guess, made by putting other elements into another crystal's structure, and relaxing or resizing it with learned potentials"}, "ground_state": {"method": "r²SCAN+rVV10", "program": "dft", "energy_above_hull_meV_per_atom": 42, "band_gap_eV": 1.6, "magnetic_order": "none"}, "notes_on_the_results": {"notes": ["The gap with spin–orbit coupling is HSE06's, less the 0.03 eV that the coupling takes from the gap in r²SCAN on this structure."]}, "run_times": {"this_property": ["HSE06 single point with band energies (6 atoms, 72 k-points, bands at 5 k-points): 27 s on 16 vCPUs (AMD EPYC).", "r²SCAN single point, 2 runs (6 atoms): 10 s (60 k-points) and 21 s (252 k-points) on 4 vCPUs (AMD EPYC).", "r²SCAN single point with band energies, 5 runs (6 atoms, 60 k-points): from 11 s (bands at 15 k-points) to 26 s (bands at 205 k-points) on 4 vCPUs (AMD EPYC), summing to 83 s.", "r²SCAN+SOC single point with band energies (6 atoms, 60 k-points, with a search for the band edges over many further k-points): 25 s on 16 vCPUs (AMD EPYC).", "Together these used 21 vCPU-minutes.", "Of these, the runs added for a study of the band edges with spin–orbit coupling (methods run: r²SCAN, r²SCAN+SOC) used 14 vCPU-minutes.", "A calculation may also rest on runs that weren't added for it."]}}